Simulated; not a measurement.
{"material": "P4/mmm TiAl(001) on Pnma Ba₅P₄(010)", "family": "metals on semiconductors and insulators", "design": {"substrate": "Ba5P4", "film": "TiAl", "fit": 1}, "method": "Our DFT code. r²SCAN+rVV10 with PAW at 480 eV and a dipole correction, on two stoichiometric slabs that meet at one interface, in vacuum. A metal's slab is about 12 Å thick, and another's about 18 to 22 Å, or less in the densest crystals. The learned potential PET-MAD, with D3, thins the strained film, relaxes each slab's far face, and searches the placings of a few stored endings. It moves a magnetic metal, and some other magnets, only as a whole, and those thin as a usual metal does. For up to three pairs of endings, DFT then relaxes up to 6 Å on each side of the interface, with the rest of the film rigid, and the same atoms of each slab alone. The values are those of the pair with the highest work of separation less the cost of its two cuts, which is the potential's less what the bare slabs gain in DFT. Band edges are the unstrained bulk crystals' in HSE06, plus spin–orbit shifts from r²SCAN in VASP where an element is as heavy as Cu (in a magnet, only with Se, Br, Te or I). They are lined up by the atoms' potentials in each slab's middle, and followed to the interface along any field there. Where a metal's carriers enter r²SCAN's own bands, they are read just behind the relaxed atoms. The crystals were relaxed once beforehand in VASP's r²SCAN+rVV10, and PET-MAD ranked their faces.", "check_against_measurements": {"summary": "The barriers were compared with published measurements on 249 pairs, whatever face was measured and with a pair's two barriers related by its measured gap, and were 0.45 eV off for electrons and 0.53 for holes (root mean square), with the largest misses on wide gaps. Their differences between two substrates under one metal beat predicting none, though for electrons only narrowly without the gaps of over 5 eV, but those between two metals on one substrate didn't: they were 0.44 eV off against 0.38, though 70% of those measured at 0.2 eV or more had the right sign. The works were compared with those of 62 pairs, mostly from liquid drops on ceramics or glass and then raised by 28% (the median by which the solid metals' calculated surface energies exceed their liquids' measured surface tensions), and were 0.76 J/m² too high on average, most of all on nitrides, SiC and diamond, and their differences were worse than predicting none (1.04 against 0.54 J/m²). The dipole is unchecked. Where two metals' barriers were calculated to differ by 0.65 eV or more, the measured difference was typically a third of that, so a ranking of metals is the calculation's, and may not hold in real contacts. The 25 electron barriers that were calculated at 0.6 eV or less, with 1.5 eV or more for holes, were 0.5 eV too low on average. About a fifth of the library was added after this comparison: most of its magnets, ordered alloys and semimetals, every crystal of over 24 atoms, and those with Pr, Nd or a noble gas. Eleven electron barriers with those metals, seven of them Cr's, were then 0.77 eV off, or 0.43 without Cr on BN, which was 2.2 eV too low. Three more were stopped unfinished.", "properties": {"electron barrier": {"bar": "missed, with an error in a change of substrate of 0.63 eV, against a bar of 0.40 and 1.31 for predicting no change", "least_change_taken_as_resolved": "0.65 eV"}, "hole barrier": {"bar": "missed, with an error in a change of substrate of 0.80 eV, against a bar of 0.40 and 1.71 for predicting no change", "least_change_taken_as_resolved": "0.8 eV"}}, "failed": {"a barrier's change between two metals on one substrate": "an error of 0.44 eV, against a bar of 0.40 and 0.38 for predicting no change", "work of separation": "an error in a change of 1.04 J/m², against a bar of 0.45 and 0.54 for predicting no change"}}, "known_limit": "Against measurements of liquid metals on crystals with a gap, this method's works of separation did worse than predicting no change. They are those of ideal, clean faces, and can be many times the measured ones, above all on diamond, SiC and nitrides.", "no_result": "The band edges of bulk Ba₅P₄ couldn't be calculated, so no DFT was run on the interface. The electrons did not reach self-consistency.", "run_times": ["structure search with the learned potential PET-MAD and D3 (108 atoms): 209 s on 16 vCPUs (AMD EPYC).", "r²SCAN+rVV10 potentials and edges of a bulk crystal in our DFT code (36 atoms): 35 s on 16 vCPUs (Intel Xeon).", "HSE06 band edges of a bulk crystal in our DFT code (36 atoms): 22 s on 60 vCPUs (AMD EPYC).", "a step, with no result: 1,760 s on 16 vCPUs (AMD EPYC)."]}